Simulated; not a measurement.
{"property": "ideal strength in uniaxial strain", "host": "ZnO", "host_structure": "wurtzite", "load": "uniaxial strain normal to (0 0 0 1)", "series": ["Ideal strengths of wurtzite ZnO", "The ideal strength of wurtzite crystals in uniaxial strain normal to (0 0 0 1)"], "definition": "The crystal is stretched along z, the normal to (0 0 0 1), with that plane's lattice held, as in a film on a rigid substrate. Its atoms relax, and its planes may slide. The x axis is along [2 -1 -1 0]. The ideal strength is the first peak of the true stress against the engineering strain, along a path that keeps the cell's periodicity and the symmetry that the load leaves. It is an upper bound for a crystal with no defects, and real ones usually fail far below it.", "method": "r²SCAN, PBEsol and RPBE each relaxed the crystal and followed its own path, in VASP 6.6.1 (a patched build), in a cell of 4 atoms with 3,000 k-points and Gaussian smearing of 0.1 eV. All values are from plane waves to 600 eV and the PAW datasets Zn_GW and O_GW_new. Stresses were corrected for the basis's Pulay stress. An optimiser of ours relaxed whatever the load's symmetry leaves free, until what was left should change the stress by about 1% or 0.02 GPa, though a point, even the peak, can be some 6% high where the crystal is about to give way. The highest point was then nudged, within that symmetry, and relaxed again more tightly. A fall of under 2% or 0.03 GPa isn't counted as a peak. The peak is the highest calculated point, so its strain can be off by half a step, and its stress can be about 2% low. HSE06 is a single point at r²SCAN's peak, on 144 k-points. Its stress is the slope of its energy along that path, with r²SCAN's change to the finer mesh added, so it only estimates its own peak. The runs had no spin. r²SCAN's path was tested near its highest stress, and further back if it was unstable there. The test took the phonons by finite displacements (Phonopy), at the 8 wavevectors of a supercell of 32 atoms with 81 k-points, and long waves in every direction from the elastic constants under that stress. It misses instabilities at other wavevectors, and any that has healed by that strain. Wavevectors are in the conventional cell's reciprocal vectors. Gaps are those on the k-mesh. There is no spin–orbit coupling, zero-point motion or temperature.", "known_errors": "Values of this sort haven't been checked against measurements. In a sample of cases, a finer k-mesh with less smearing moved most peaks by under 1%, but several metals' by up to 7%. Where a curve pauses, the mesh can also decide whether that pause counts as the first peak, and so change the value severalfold. Single points in a second code, our DFT code, on the same structures gave most peak stresses within 2%, and all over 1 GPa within 6%. Where PBEsol's peak was estimated in the same way as HSE06's, as a test, it missed that functional's own by 1% at the median, but by over 10% in a few cases.", "peak_stress_GPa": {"r2SCAN": 23.7, "PBEsol": 22.9, "RPBE": 15.7, "HSE06": 22.3}, "agreement": "The methods span 8 GPa, or 38% of their mean size.", "strain_at_the_peak_percent": {"r2SCAN": 13.5, "PBEsol": 13.4, "RPBE": 11.1}, "how_the_path_ends": {"r2SCAN, PBEsol and RPBE": "The stress passes through a smooth peak."}, "earlier_instability": "In r²SCAN no tested phonon or long wave is clearly unstable at a strain of 12.0%, where the stress is 96% of its highest.", "peak_stress_over_modulus_under_this_load_r2SCAN": 0.108, "unstrained_crystal": {"space_group": "P6_3mc (186)", "conventional_cell_to_which_the_indices_refer": {"r2SCAN": {"a_ang": 3.24, "c_ang": 5.217, "gamma": 120.0}, "PBEsol": {"a_ang": 3.231, "c_ang": 5.217, "gamma": 120.0}, "RPBE": {"a_ang": 3.32, "c_ang": 5.356, "gamma": 120.0}}, "modulus_under_this_load_from_the_elastic_constants_r2SCAN_GPa": 220, "the_same_from_a_parabola_through_the_path's_first_three_points_r2SCAN_GPa": 210, "structure_r2SCAN": {"cell_ang": [[3.24, 0.0, 0.0], [-1.62, 2.806, 0.0], [0.0, 0.0, 5.217]], "atoms_ang": ["Zn 0.000 1.871 -0.008", "Zn 1.620 0.935 2.601", "O 0.000 1.871 1.974", "O 1.620 0.935 4.583"]}}, "path_r2SCAN": {"columns": ["strain_percent", "stress_GPa", "energy_meV_per_atom", "volume_change_percent", "the_Zn–O_bond_that_stretches_most_ang", "gap_eV"], "rows": ["0.0 | 0.0 | 0.0 | 0.0 | 1.982 | 1.23", "1.2 | 2.56 | 1.3 | 1.2 | 1.989 | 1.2", "3.0 | 6.57 | 7.5 | 3.0 | 2.005 | 1.14", "6.0 | 12.8 | 29.3 | 6.0 | 2.036 | 1.04", "9.0 | 18.5 | 64.7 | 9.0 | 2.075 | 0.92", "12.0 | 22.8 | 111.3 | 12.0 | 2.15 | 0.81", "13.5 | 23.7 | 137.3 | 13.5 | 2.206 | 0.77", "15.0 | 23.5 | 163.6 | 15.0 | 2.278 | 0.76", "18.0 | 13.3 | 204.2 | 18.0 | 2.611 | 0.99"]}, "tests_of_stability_r2SCAN": {"columns": ["strain_percent", "lowest_phonon", "stiffness_of_the_softest_long_wave_GPa"], "rows": ["12.0 | 2.21 THz at q = (0, 0, 0.5) | 30.5"]}, "path_PBEsol_strain_percent_and_stress_GPa": "0.0 0.0; 1.2 2.58; 3.0 6.46; 6.0 12.6; 9.0 18.1; 12.0 22.2; 13.4 22.9; 15.0 22.0; 18.0 11.4", "path_RPBE_strain_percent_and_stress_GPa": "0.0 -0.01; 1.2 2.21; 3.0 5.47; 6.0 10.5; 9.0 14.5; 10.5 15.7; 11.1 15.7; 12.0 15.6; 15.0 6.99", "at_the_highest_stress_r2SCAN": {"space_group": "P6_3mc (186)", "stresses_xx_yy_zz_yz_xz_xy_GPa_tension_positive": [7.66, 7.66, 23.7, 0.0, 0.0, 0.0], "bonds_in_the_cell_with_their_lengths_unstrained_and_here_ang": ["2 Zn–O: 1.98 to 2.21", "6 Zn–O: 1.97 to 2.02"], "structure": {"cell_ang": [[3.24, 0.0, 0.0], [-1.62, 2.806, 0.0], [0.0, 0.0, 5.921]], "atoms_ang": ["Zn 0.000 1.871 0.013", "Zn 1.620 0.935 2.974", "O 0.000 1.871 2.219", "O 1.620 0.935 5.179"]}}, "gaps_there_on_HSE06's_mesh_eV": {"HSE06": 1.92, "r2SCAN": 0.77}, "run_times": ["r²SCAN relaxation of the crystal, in VASP (4 atoms): 609 s on 16 vCPUs (AMD EPYC).", "r²SCAN relaxations along the path, in VASP (4 atoms): 1,102 s on 16 vCPUs (Intel Xeon).", "HSE06 single point at the peak, in VASP (4 atoms): 525 s on 32 vCPUs (AMD EPYC).", "r²SCAN single point at the peak, in VASP (4 atoms): 20 s on 16 vCPUs (Intel Xeon).", "r²SCAN phonons and stiffness of the unstrained crystal, in VASP (32 atoms): 4,024 s on 32 vCPUs (AMD EPYC).", "r²SCAN phonons and stiffness of the strained crystal, in VASP (32 atoms): 2,689 s on 32 vCPUs (Intel Xeon).", "PBEsol relaxation of the crystal, in VASP (4 atoms): 155 s on 16 vCPUs (AMD EPYC).", "PBEsol relaxations along the path, in VASP (4 atoms): 341 s on 16 vCPUs (AMD EPYC).", "RPBE relaxation of the crystal, in VASP (4 atoms): 67 s on 16 vCPUs (Intel Xeon).", "RPBE relaxations along the path, in VASP (4 atoms): 797 s on 16 vCPUs (AMD EPYC)."]}